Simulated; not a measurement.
{"material": "Pbam Y₄C₅(100) on Fm-3m ZrO₂(111)", "family": "metals on semiconductors and insulators", "design": {"substrate": "ZrO2 Fm-3m", "film": "Y4C5", "fit": 1}, "method": "One abrupt interface between two stoichiometric slabs in vacuum, at 0 K, with the film strained to the substrate. Indices are on the axes of each space group's standard setting. Each crystal was relaxed beforehand in r²SCAN+rVV10 in VASP. The learned potential PET-MAD ranked its faces and endings, and with D3 chose the arrangement, and but for magnetic metals and some other magnets set the film's thinning and inner displacements and each slab's far face, which DFT holds as they are. r²SCAN+rVV10 in our DFT code (PAW, 480 eV, dipole correction) relaxed up to 6 Å on each side of the interface, and the same atoms of each slab alone, for up to three pairs of endings. The values are those of the pair with the highest work of separation less the cost of its two cuts, which is the potential's less what the bare slabs gain in DFT. Band edges are those of the unstrained bulk crystals in HSE06, plus any spin–orbit shift from r²SCAN in VASP, lined up by the atoms' potentials in each slab's middle, and followed to the interface along any field there.", "check_against_measurements": {"summary": "The barriers were compared with published measurements on 249 pairs, whatever face was measured and with a pair's two barriers related by its measured gap, and were 0.45 eV off for electrons and 0.53 for holes (root mean square), with the largest misses on wide gaps. Their differences between two substrates under one metal beat predicting none, though for electrons only narrowly without the gaps of over 5 eV, but those between two metals on one substrate didn't: they were 0.44 eV off against 0.38, though 70% of those measured at 0.2 eV or more had the right sign. The works were compared with those of 62 pairs, mostly from liquid drops on ceramics or glass and then raised by 28% (the median by which the solid metals' calculated surface energies exceed their liquids' measured surface tensions), and were 0.76 J/m² too high on average, most of all on nitrides, SiC and diamond, and their differences were worse than predicting none (1.04 against 0.54 J/m²). The dipole is unchecked. Where two metals' barriers were calculated to differ by 0.65 eV or more, the measured difference was typically a third of that, so a ranking of metals is the calculation's, and may not hold in real contacts. The 25 electron barriers that were calculated at 0.6 eV or less, with 1.5 eV or more for holes, were 0.5 eV too low on average. About a fifth of the library was added after this comparison: most of its magnets, ordered alloys and semimetals, every crystal of over 24 atoms, and those with Pr, Nd or a noble gas. Eleven electron barriers with those metals, seven of them Cr's, were then 0.77 eV off, or 0.43 without Cr on BN, which was 2.2 eV too low. Three more were stopped unfinished.", "properties": {"electron barrier": {"bar": "missed, with an error in a change of substrate of 0.63 eV, against a bar of 0.40 and 1.31 for predicting no change", "least_change_taken_as_resolved": "0.65 eV"}, "hole barrier": {"bar": "missed, with an error in a change of substrate of 0.80 eV, against a bar of 0.40 and 1.71 for predicting no change", "least_change_taken_as_resolved": "0.8 eV"}}, "failed": {"a barrier's change between two metals on one substrate": "an error of 0.44 eV, against a bar of 0.40 and 0.38 for predicting no change", "work of separation": "an error in a change of 1.04 J/m², against a bar of 0.45 and 0.54 for predicting no change"}}, "known_limit": "Against measurements of liquid metals on crystals with a gap, this method's works of separation did worse than predicting no change. They are those of ideal, clean faces, and can be many times the measured ones, above all on diamond, SiC and nitrides. Our DFT code often warns that a k-mesh, which is shifted off Γ, lacks the crystal's symmetry. For 107 bulk crystals with that warning, the HSE06 gaps were within 0.1 eV of VASP's. Its effect on the slabs is untested.", "warnings": ["Nothing tests how far the two crystals would react in time, or whether this interface could be grown. Other faces, endings or oxygen contents can give very different values."], "caution": "Some of these results are doubtful; see the notes after them.", "substrate": {"formula": "ZrO2", "space_group": "Fm-3m", "lattice_lengths_A": [5.081, 5.081, 5.081], "face": "(111)", "cells_in_the_ending": 1, "outer_planes_before_relaxing": "O, Zr at 0.7 Å, O at 1.5 Å, O at 2.9 Å", "on_the_relaxed_bare_face": "each element's outermost atom lies at a depth of 0.0 Å for O and 0.8 Å for Zr", "hse06_gap_eV": 5.0, "r2scan_rvv10_gap_without_spin_orbit_coupling_eV": 3.89, "spin_orbit_coupling_included": true, "bare_ionisation_energy_eV": 7.88, "bare_electron_affinity_eV": 2.89}, "film": {"formula": "Y4C5", "space_group": "Pbam", "lattice_lengths_A": [6.567, 11.939, 3.661], "face": "(100)", "cells_in_the_ending": 1, "outer_planes_before_relaxing": "Y, YC₂ at 0.9 Å, C at 1.6 Å, YC₂ at 2.4 Å (the cut goes through a plane of Y₂, and leaves it partly filled, with Y)", "on_the_relaxed_bare_face": "each element's outermost atom lies at a depth of 0.0 Å for Y and 0.6 Å for C", "note": "The lattice lengths are the unstrained crystal's, and the bare levels the strained film's.", "bare_work_function_eV": 3.52}, "fit": "1 cell of Y₄C₅(100) on 4 of ZrO₂(111), with [001] along [10-1], in 44.7 Å² and 120 atoms; the film is strained by +4.2% and −1.9% in the plane and −0.4% along its normal", "values": {"electron_barrier_eV": 0.36, "hole_barrier_eV": 4.64, "work_of_separation_J_per_m2": 1.2, "shortest_distance_across_A": 2.41, "interface_dipole_eV": 0.28}, "standard_errors": {"electron_barrier_eV": 0.2, "hole_barrier_eV": 0.2, "interface_dipole_eV": 0.2}, "definitions": {"electron_barrier_eV": "The substrate's conduction edge less the Fermi level.", "hole_barrier_eV": "The Fermi level less the substrate's valence edge.", "work_of_separation_J_per_m2": "The energy to part the interface into two relaxed slabs, with the film still strained.", "shortest_distance_across_A": "The shortest distance between an atom of the substrate and one of the film.", "interface_dipole_eV": "How far joining raises the film's levels against the substrate's, from where a common vacuum level puts them.", "standard_errors": "Rough allowances for tied endings, a field in a slab, charge in r²SCAN's bands or a semimetal's gap on the k-mesh. They aren't statistical, and leave out the method's own error."}, "search": ["the learned potential PET-MAD, with D3's dispersion, relaxed 32 placings, and has a work of separation of 1.76 J/m² for this one", "ZrO₂ ends, before relaxing and in one cell of its face, in O, Zr at 0.7 Å, O at 1.5 Å, O at 2.9 Å", "Y₄C₅ ends, before relaxing and in one cell of its face, in Y, YC₂ at 0.9 Å, C at 1.6 Å, YC₂ at 2.4 Å (the cut goes through a plane of Y₂, and leaves it partly filled, with Y)"], "other_endings": [], "bonding": "shortest distance across 2.41 Å (C–Zr, the film's atom first); contacts within 1.17 times their covalent radii and 0.7 Å of both atoms' shortest: C–Zr 2.2 per nm² at 2.41 Å, Y–O 13.4 per nm² at 2.53–2.80 Å, Y–Zr 4.5 per nm² at 3.15 Å", "structure": {"cell_A": [[3.593, 0.0, 0.0], [0.0, 12.445, 0.0], [0.0, 0.0, 48.0]], "symbols": "O Zr O O Zr O O Zr O O Zr O O Zr O O Zr O O Zr O O Zr O O Zr O O Zr O O Zr O O Zr O O Zr O O Zr O O Zr O O Zr O O Zr O O Zr O O Zr O O Zr O O Zr O O Zr O O Zr O O Zr O O Zr O O Zr O O Zr O O Zr O Y C Y C C C Y C Y Y C Y C C C Y C Y Y C Y C C C Y C Y Y C Y C C C Y C Y", "substrate_atoms": 84, "positions_from_the_learned_potential_A": [[0.0, 2.07, 7.3], [3.59, 12.44, 8.1], [1.8, 1.04, 8.84], [0.0, 12.44, 10.24], [1.79, 1.03, 10.99], [0.0, 2.07, 11.72], [1.8, 1.04, 13.19], [0.0, 2.07, 13.92], [3.59, 0.0, 14.66], [0.0, 2.07, 16.12], [0.0, 0.0, 16.86], [1.8, 1.04, 17.59], [0.0, 0.0, 19.06], [1.8, 1.04, 19.79], [0.0, 2.07, 20.52], [1.8, 1.04, 22.06], [0.0, 2.1, 22.7], [0.0, 0.07, 23.6], [0.0, 2.09, 25.25], [0.0, 12.36, 25.66], [1.8, 0.79, 26.46], [1.8, 5.19, 7.3], [1.79, 3.1, 8.1], [0.0, 4.15, 8.84], [1.8, 3.11, 10.24], [3.59, 4.15, 10.99], [1.8, 5.18, 11.72], [3.59, 4.15, 13.19], [1.8, 5.19, 13.92], [1.8, 3.11, 14.66], [1.8, 5.19, 16.12], [1.8, 3.11, 16.86], [3.59, 4.15, 17.59], [1.8, 3.11, 19.06], [0.0, 4.15, 19.79], [1.8, 5.19, 20.52], [0.0, 4.1, 22.02], [1.8, 5.14, 22.66], [1.8, 3.11, 23.63], [1.79, 5.46, 24.89], [1.8, 2.84, 25.96], [3.59, 4.48, 26.53], [0.0, 8.3, 7.3], [3.59, 6.21, 8.1], [1.8, 7.26, 8.84], [0.0, 6.22, 10.24], [1.79, 7.26, 10.99], [0.0, 8.3, 11.72], [1.8, 7.26, 13.19], [0.0, 8.3, 13.92], [3.59, 6.22, 14.66], [0.0, 8.3, 16.12], [0.0, 6.22, 16.86], [1.8, 7.26, 17.59], [0.0, 6.22, 19.06], [1.8, 7.26, 19.79], [0.0, 8.3, 20.52], [1.8, 7.26, 21.99], [3.59, 8.29, 22.61], [3.59, 6.2, 23.33], [0.0, 8.26, 24.91], [3.59, 6.25, 25.38], [1.8, 7.54, 26.87], [1.8, 11.41, 7.3], [1.79, 9.33, 8.1], [0.0, 10.37, 8.84], [1.8, 9.33, 10.24], [3.59, 10.37, 10.99], [1.8, 11.41, 11.72], [3.59, 10.37, 13.19], [1.8, 11.41, 13.92], [1.8, 9.33, 14.66], [1.8, 11.41, 16.12], [1.8, 9.33, 16.86], [3.59, 10.37, 17.59], [1.8, 9.33, 19.06], [0.0, 10.37, 19.79], [1.8, 11.41, 20.52], [0.0, 10.43, 22.06], [1.8, 11.43, 22.68], [1.8, 9.29, 23.44], [1.8, 11.3, 24.92], [1.8, 9.35, 25.54], [0.0, 10.22, 26.57], [1.79, 11.74, 40.7], [1.79, 9.37, 40.1], [3.59, 2.2, 39.8], [1.8, 8.26, 39.47], [3.59, 12.27, 39.19], [1.79, 3.99, 38.36], [3.59, 9.82, 38.42], [1.79, 2.66, 38.26], [1.79, 0.33, 37.5], [1.79, 6.51, 37.57], [1.79, 8.94, 36.78], [3.59, 3.59, 36.61], [1.79, 10.25, 36.54], [3.59, 6.0, 35.92], [1.79, 1.74, 35.26], [3.59, 8.39, 35.19], [1.79, 3.05, 34.99], [1.79, 5.43, 34.3], [1.79, 11.66, 34.23], [1.79, 9.26, 33.54], [3.59, 2.14, 33.37], [1.79, 7.97, 33.2], [3.59, 12.2, 32.63], [1.79, 4.01, 32.02], [3.59, 9.79, 31.91], [1.79, 2.69, 31.75], [1.79, 0.28, 30.99], [1.79, 6.56, 31.06], [1.8, 8.92, 30.16], [3.59, 3.56, 30.18], [1.79, 10.24, 30.14], [3.59, 6.06, 29.46], [1.79, 1.95, 29.13], [3.59, 8.36, 28.58], [1.79, 2.98, 28.37], [1.79, 5.42, 28.0]], "relaxed_positions_A": [[0.0, 2.07, 7.3], [3.59, 12.44, 8.1], [1.8, 1.04, 8.84], [0.0, 12.44, 10.24], [1.79, 1.03, 10.99], [0.0, 2.07, 11.72], [1.8, 1.04, 13.19], [0.0, 2.07, 13.92], [3.59, 0.0, 14.66], [0.0, 2.07, 16.12], [0.0, 0.0, 16.86], [1.8, 1.04, 17.59], [0.0, 0.0, 19.06], [1.8, 1.04, 19.79], [0.0, 2.07, 20.52], [1.8, 1.09, 22.08], [-0.0, 2.13, 22.82], [-0.0, -0.03, 23.52], [-0.0, 1.97, 25.06], [-0.0, 12.35, 25.64], [1.8, 0.78, 26.43], [1.8, 5.19, 7.3], [1.79, 3.1, 8.1], [0.0, 4.15, 8.84], [1.8, 3.11, 10.24], [3.59, 4.15, 10.99], [1.8, 5.18, 11.72], [3.59, 4.15, 13.19], [1.8, 5.19, 13.92], [1.8, 3.11, 14.66], [1.8, 5.19, 16.12], [1.8, 3.11, 16.86], [3.59, 4.15, 17.59], [1.8, 3.11, 19.06], [0.0, 4.15, 19.79], [1.8, 5.19, 20.52], [-0.0, 4.06, 21.98], [1.8, 5.16, 22.72], [1.8, 3.22, 23.66], [1.8, 5.66, 24.9], [1.8, 2.83, 25.96], [3.59, 4.29, 26.27], [0.0, 8.3, 7.3], [3.59, 6.21, 8.1], [1.8, 7.26, 8.84], [0.0, 6.22, 10.24], [1.79, 7.26, 10.99], [0.0, 8.3, 11.72], [1.8, 7.26, 13.19], [0.0, 8.3, 13.92], [3.59, 6.22, 14.66], [0.0, 8.3, 16.12], [0.0, 6.22, 16.86], [1.8, 7.26, 17.59], [0.0, 6.22, 19.06], [1.8, 7.26, 19.79], [0.0, 8.3, 20.52], [1.8, 7.29, 21.96], [3.59, 8.29, 22.65], [3.59, 6.17, 23.29], [-0.0, 8.28, 24.83], [3.59, 6.31, 25.5], [1.8, 7.64, 26.86], [1.8, 11.41, 7.3], [1.79, 9.33, 8.1], [0.0, 10.37, 8.84], [1.8, 9.33, 10.24], [3.59, 10.37, 10.99], [1.8, 11.41, 11.72], [3.59, 10.37, 13.19], [1.8, 11.41, 13.92], [1.8, 9.33, 14.66], [1.8, 11.41, 16.12], [1.8, 9.33, 16.86], [3.59, 10.37, 17.59], [1.8, 9.33, 19.06], [0.0, 10.37, 19.79], [1.8, 11.41, 20.52], [-0.0, 10.39, 21.98], [1.8, 11.42, 22.71], [1.8, 9.32, 23.42], [1.8, 11.31, 24.88], [1.8, 9.36, 25.55], [-0.0, 10.22, 26.52], [1.79, 11.66, 40.64], [1.8, 9.29, 40.04], [3.59, 2.12, 39.74], [1.8, 8.19, 39.41], [3.59, 12.19, 39.13], [1.79, 3.91, 38.3], [3.59, 9.74, 38.36], [1.8, 2.58, 38.2], [1.79, 0.25, 37.44], [1.79, 6.43, 37.51], [1.8, 8.86, 36.72], [3.59, 3.51, 36.55], [1.8, 10.17, 36.48], [3.59, 5.92, 35.86], [1.79, 1.66, 35.2], [3.59, 8.32, 35.13], [1.8, 2.97, 34.93], [1.8, 5.35, 34.24], [1.79, 11.58, 34.17], [1.8, 9.18, 33.48], [3.59, 2.05, 33.29], [1.8, 7.9, 33.15], [3.59, 12.14, 32.57], [1.8, 4.02, 31.9], [3.59, 9.75, 31.86], [1.8, 2.69, 31.73], [1.79, 0.24, 30.93], [1.8, 6.5, 30.97], [1.8, 8.89, 30.11], [3.59, 3.54, 30.09], [1.8, 10.2, 30.09], [3.59, 5.99, 29.37], [1.8, 1.86, 29.05], [3.59, 8.28, 28.54], [1.8, 2.95, 28.36], [1.8, 5.33, 27.89]], "largest_force_eV_per_A": 0.057}, "notes_on_the_results": {"warnings": ["The Fermi level has reached r²SCAN's own conduction band, whose carriers hold it back, so the barriers are less sure. The edges are read just behind the relaxed atoms."]}, "run_times": ["structure search with the learned potential PET-MAD and D3 (120 atoms): 309 s on 16 vCPUs (AMD EPYC).", "r²SCAN+rVV10 potentials and edges of a bulk crystal in our DFT code (3 atoms): 3 s on 16 vCPUs (AMD EPYC).", "HSE06 band edges of a bulk crystal in our DFT code (3 atoms): 7 s on 16 vCPUs (Intel Xeon).", "r²SCAN+rVV10 relaxation of a slab in our DFT code, 3 runs (36 to 120 atoms): 67 to 608 s each on 16 vCPUs (AMD EPYC, Intel Xeon).", "r²SCAN+rVV10 single point of a slab in our DFT code, 3 runs (36 to 120 atoms): 35 to 304 s each on 16 vCPUs (AMD EPYC)."]}